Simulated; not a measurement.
{"what": "One Ar atom of 15 eV hits GaN(0001), with three Cl for every four top Ga atoms, along the normal, as an ion from a plasma would", "aimed_at": "point 1 of an evenly scattered sequence", "series": "Other records change one of the energy, the projectile, the angle, the aim and the surface.", "method": "Born–Oppenheimer dynamics on r²SCAN forces from plane-wave PAW DFT in VASP, at a cutoff of 400 eV, with the PAW files N_GW_new, Ga_d_GW, H_GW, Cl_h and Ar_GW, the Γ point, Gaussian smearing of 0.08 eV and no dipole correction. Our script moved the atoms by velocity Verlet, with a varying time step. The slab was relaxed in r²SCAN, to forces of 0.03 eV/Å, and starts at rest, with no thermal or zero-point motion. The Ar arrives as a neutral atom with 15 eV far from the surface, and stands for an ion that has been neutralised on its way in. The atoms at the slab's back are on weak springs, with friction and a mass of at least 16 daltons, so that they take up the shock as a deep solid would. Atoms over 4.1 Å to the side of the first contact have a weaker friction, which takes up what would have spread sideways, unless the projectile has touched them or they're off their sites. Spin-polarised states are tried as atoms come loose. They're also tried every 70 steps while a bond is broken. If a trial's state is lower, and the atom or group that gains the moment is loose, that gets the difference back as motion, having been pulled back by too high a state. Otherwise the difference is lost. Whatever comes clear of the slab is taken out of the cell, and its energy is corrected for the rest of its way by calculating it and the slab apart. The run ends 60 fs after the last atom had 1 eV or was on its way out, or at a limit of time or steps. It goes on for up to 510 fs after the hardest collision while a halogen, or a projectile heavier than He, is driven in and most of the energy is potential, since it may then rebound. If a bond has changed, an atom other than H is over 2 Å from its place, or the slab has gained or lost an atom, it's then relaxed with its back held, which is a sudden quench.", "surface": "The slab was cut from the bulk crystal, with 4 bilayers, and H on three in four of the back's N atoms, which fills its bands. The lowest 2 bilayers and those H are held. The best arrangements from annealing with the learned potential PET-MAD-S were at most 0.01 eV lower in DFT. The slab is undoped, so the field of the crystal's spontaneous polarisation isn't screened by carriers. In the pattern that was calculated for this cell, two Cl in three lean into uneven bridges. For this impact it was thickened by 5.1 Å of its crystal. The cell is Ga₇₂Cl₉N₇₂H₉, over 105 Å², and 16.7 Å thick. Here only 33 atoms count as its back, and the rest are free.", "known_errors": "This is one trajectory, and no yield or mean. The first collision changes smoothly with the aim and the energy, but what leaves and what damage stays can change wholly with a shift of a few tenths of an Å, as a real surface's vibrations would bring. The surface is undamaged, where one under a plasma is soon disordered. The electrons stay in their ground state, so an ion's neutralisation energy and any heating of the electrons are left out. Along the part of its path that lies no more than 1 Å outside the slab, Lindhard and Scharff's formula puts the projectile's loss to them at 0.9 eV (6% of its energy), which is only a rough guide for so slow an atom, and ignores the slab's gap, which should lessen it. The usual cells' sizes and frictions were tested with the learned potential NEP89 and a ZBL repulsion, on 780 impacts of Ar at 25 to 75 eV on 13 surfaces, against cells of about 800 to 1,500 atoms, which for the amorphous ones were wider but no deeper. The projectile's fate was the same in 97%, and the energy that it kept differed by a mean 0.4% of the impact's. Where either cell lost an atom off its top, both lost as many in about 70%. The counts of broken bonds differed by 28% of their mean. This sort of impact hasn't been checked against measurements.", "depths": "Depths count down from the host's top, which is the highest atom of its own elements in the slab at rest, outside any loose molecule, and are negative above that. Bonds are judged by distance.", "first_atoms_near_the_line_of_flight_in_r²SCAN": [{"atom": "Cl", "depth_Å": -1.84, "off_the_line_by_Å": 1.42, "bonded_to": "2 Ga", "its_shortest_bond_Å": 2.31, "Bader_charge_e": -0.6}, {"atom": "Ga", "depth_Å": 0.09, "off_the_line_by_Å": 0.16, "bonded_to": "1 Cl and 3 N", "its_shortest_bond_Å": 1.94, "Bader_charge_e": 1.62}, {"atom": "N", "depth_Å": 0.66, "off_the_line_by_Å": 1.7, "bonded_to": "4 Ga", "its_shortest_bond_Å": 1.94, "Bader_charge_e": -1.56}, {"atom": "N", "depth_Å": 0.73, "off_the_line_by_Å": 1.89, "bonded_to": "4 Ga", "its_shortest_bond_Å": 1.94, "Bader_charge_e": -1.57}], "outcome_in_r²SCAN": "The Ar is reflected, and keeps 2.29 eV (15.3% of its energy). Nothing else leaves within 338 fs. Once relaxed, atoms of the slab that have moved by over 1 Å: 6 Cl (the deepest began 1.8 Å above the host's top). The furthest move is 1.25 Å. Bonds between its remaining atoms that are broken: 6 Ga–Cl. New ones: 6 Ga–Cl (2.29 to 2.34 Å). That is only a rearrangement, within 0.2 eV of the untouched slab's energy.", "the_trajectory_in_r²SCAN": {"fs": 338, "steps": 130, "the_projectile's_greatest_depth_Å": -1.34, "its_closest_approaches_Å": {"Cl": 2.04, "Ga": 2.01, "N": 2.36}, "what_came_clear": [{"what": "Ar", "through": "the top", "clear_after_fs": 226, "kinetic_energy_far_away_eV": 2.29, "degrees_from_the_normal": 14, "turned_by_degrees": 166, "cost_of_the_rest_of_its_way_when_taken_out_eV": 0.02}], "greatest_kinetic_energy_of_one_of_the_slab's_atoms_eV": {"N": {"in_the_trajectory": 0.23, "from_a_head-on_collision_of_two_free_atoms": 11.53}, "Ga": {"in_the_trajectory": 1.23, "from_a_head-on_collision_of_two_free_atoms": 13.89}, "Cl": {"in_the_trajectory": 4.1, "from_a_head-on_collision_of_two_free_atoms": 14.95}}, "where_the_energy_is_at_the_end_eV": {"the_motion_of_all_that_left": 2.3, "the_motion_of_all_that_stayed": 4.47, "potential_energy": 5.15, "taken_up_by_friction": 3.26, "lost_by_the_total's_error": -0.18}, "some_steps": {"columns": ["fs", "the projectile's depth, Å", "its kinetic energy, eV", "its nearest atom, Å", "the slab's kinetic energy, eV", "the potential energy, eV"], "rows": [[1.3, -5.24, 15.02, "Cl 3.69", 0.0, -0.02], [8.9, -4.59, 14.96, "Cl 3.10", 0.0, 0.06], [16.6, -3.94, 14.26, "Cl 2.55", 0.01, 0.77], [24.7, -3.3, 11.3, "Cl 2.13", 0.39, 3.38], [30.3, -2.93, 8.54, "Cl 2.04", 1.6, 4.94], [34.4, -2.68, 7.09, "Cl 2.12", 3.0, 4.98], [46.4, -2.13, 4.8, "Ga 2.34", 4.51, 5.75], [63.1, -1.53, 1.79, "Ga 2.02", 7.13, 6.12], [127.7, -2.29, 1.71, "Cl 2.94", 4.75, 8.09], [150.1, -2.93, 1.92, "Cl 3.12", 5.88, 6.5], [169.8, -3.52, 2.06, "Cl 3.21", 5.37, 6.6], [209.1, -4.76, 2.31, "Cl 3.57", 5.2, 5.98], [251.2, null, null, null, 5.19, 5.17], [335.4, null, null, null, 4.45, 5.19]]}}, "the_hardest_collision": {"about": "The step with the greatest force on the projectile, before anything had left. Its potential energy counts from the slab at rest and the projectile far away, and is a single point in each method on r²SCAN's structures.", "fs": 30.3, "depth_Å": -2.93, "nearest_atom": "Cl", "distance_Å": 2.04, "r²SCAN_force_eV_per_Å": 11.4, "the_projectile's_kinetic_energy_eV": 8.54, "potential_energy_eV": {"r²SCAN": 4.94, "r²SCAN+rVV10": 4.77, "PBEsol": 4.4, "RPBE": 5.33}, "the_methods'_spread": "0.93 eV, which is 6% of the impact's energy"}, "afterwards": {"about": "The slab was relaxed in r²SCAN to forces of 0.04 eV/Å, which can leave a few tenths of an eV of strain. The lasting energy is that of this slab, and of each atom or group that was taken out, relaxed and at rest, over the untouched slab's and the free projectile's. The other methods' are single points on r²SCAN's structures.", "lasting_energy_eV (negative is downhill)": {"r²SCAN": 0.0, "r²SCAN+rVV10": 0.01, "PBEsol": 0.01, "RPBE": -0.04}, "methods_on_its_sign": "too near zero to tell", "starting_places_with_no_like_atom_within_1_Å": "6 Cl", "the_furthest_moves_of_over_1_Å": ["Cl from 0.51 4.93 1.80 to 1.63 4.40 1.86", "Cl from 0.47 -1.34 1.84 to 1.57 -1.92 1.84", "Cl from 3.76 -0.70 1.84 to 3.89 0.53 1.80", "Cl from -1.69 -3.80 1.80 to -1.66 -2.62 1.83", "Cl from -4.04 -1.34 1.80 to -4.99 -1.98 1.85", "Cl from 1.55 1.83 1.84 to 0.54 1.32 1.80"]}, "starting_structure": {"about": "36 atoms at and beneath the first contact, relaxed in r²SCAN. All places are in Cartesian Å, with x and y from the aim, and z from the host's top. The line of flight crosses x = y = 0 at z = 4.09.", "cell": [[-5.503, 9.531, 0.0], [-11.006, 0.0, 0.0], [0.0, 0.0, 30.7]], "r²SCAN_gap_on_these_k-points_eV": 2.55, "atoms": ["Cl -2.21 1.53 2.10", "Cl 0.47 -1.34 1.84", "Cl 1.55 1.83 1.84", "Cl 3.76 -0.70 1.84", "Cl -1.69 -3.80 1.80", "Cl -4.04 -1.34 1.80", "Ga 0.18 3.14 0.00", "Ga 0.02 -3.19 0.00", "Ga -2.62 1.54 -0.04", "Ga 2.87 -1.62 -0.08", "Ga 0.11 -0.12 -0.09", "Ga 2.78 1.53 -0.09", "Ga -2.77 -1.63 -0.12", "N -0.75 1.53 -0.66", "N 1.88 -3.18 -0.66", "N 4.64 1.45 -0.66", "N -3.58 3.11 -0.68", "N -0.93 -1.65 -0.73", "N 1.99 3.20 -0.74", "N -3.61 0.01 -0.75", "N -0.88 4.63 -0.75", "N 1.92 -0.07 -0.77", "N -3.58 -3.25 -0.79", "Ga -0.81 1.53 -2.64", "Ga 1.92 -3.23 -2.64", "Ga -3.59 -0.04 -2.68", "Ga -0.86 -1.65 -2.69", "Ga 1.94 3.14 -2.69", "Ga 1.93 -0.06 -2.71", "N -2.64 1.54 -3.31", "N 0.08 -0.07 -3.32", "N 0.10 3.11 -3.33", "N 0.09 -3.23 -3.32", "N 2.84 1.54 -3.33", "N 2.85 -1.66 -3.33", "N -2.68 -1.63 -3.35"]}, "run_times": ["r²SCAN relaxation in VASP (162 atoms): 3,050 s on 32 vCPUs (AMD EPYC).", "single points of a free atom or molecule in VASP, in several spin states (r²SCAN) (1 atoms): 32 s on 16 vCPUs (AMD EPYC).", "a leg of a r²SCAN trajectory in VASP, 2 runs (163 atoms): 1,101 to 7,267 s each on 32 vCPUs (AMD EPYC).", "r²SCAN relaxation in VASP, after an impact (162 atoms): 2,302 s on 32 vCPUs (AMD EPYC).", "single points in VASP (r²SCAN, r²SCAN+rVV10, PBEsol, RPBE), 3 runs (162 to 163 atoms): 408 to 464 s each on 32 vCPUs (AMD EPYC, Intel Xeon).", "single points of a free atom or molecule in VASP, in several spin states (r²SCAN, r²SCAN+rVV10, PBEsol, RPBE) (1 atoms): 54 s on 16 vCPUs (AMD EPYC).", "r²SCAN single point in VASP, with Bader's charges by critic2 (162 atoms): 350 s on 32 vCPUs (AMD EPYC)."]}